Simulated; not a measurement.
{"formula": "NbPd12Al3", "space_group": "P4/mmm", "property": "plasma frequency and Fermi velocity", "method": {"name": "r²SCAN", "program": "The DFT code and BoltzTraP2 26.3.1", "known_error": "In our tests on 28 metals, its plasma frequencies missed the measured ones by 13% in the median and were mostly too high, most of all in the magnets Fe and FeSn, at 1.7 and 2.6 times the measured."}, "notes": ["BoltzTraP2 interpolated the bands from 598 irreducible k-points. The sums over the Fermi surface are at 300 K, without spin–orbit coupling. The plasma frequency is Drude's, unscreened. All electrons are taken to have one mean free path λ, which isn't calculated. Correlations that make electrons heavier are left out."], "structure": {"cell": {"a": 3.898, "c": 15.495}, "sites": [["Nb", "1a", 0, 0, 0], ["Pd", "1c", 0.5, 0.5, 0], ["Pd", "1d", 0.5, 0.5, 0.5], ["Pd", "2h", 0.5, 0.5, 0.2503], ["Pd", "4i", 0, 0.5, 0.1253], ["Pd", "4i", 0, 0.5, 0.3757], ["Al", "1b", 0, 0, 0.5], ["Al", "2g", 0, 0, 0.2583]], "relaxed_in": "r²SCAN", "starting_structure": "a guess, made by putting other elements into a known structure and scaling its cell"}, "values": {"plasma_frequency_eV": 3.24, "rms_fermi_velocity_1e5_m_per_s": 3.52, "resistivity_times_mean_free_path_1e-16_ohm_m2": 19.1, "lowest_plasma_frequency_eV": 2.3, "highest_plasma_frequency_eV": 3.62, "resistivity_times_mean_free_path_along_best_axis_1e-16_ohm_m2": 16.4, "resistivity_times_mean_free_path_along_worst_axis_1e-16_ohm_m2": 27.9}, "ground_state": {"method": "r²SCAN", "program": "dft", "energy_above_hull_meV_per_atom": 21, "magnetic_order": "none"}, "notes_on_the_results": {"notes": ["The plasma frequency is 3.62 eV in the ab plane and 2.30 along c, with a root mean square of 3.24. On their own k-mesh, these sums have 0.48 states per eV and atom at the Fermi level.", "The resistivity times λ is 16.4 × 10⁻¹⁶ Ω m² in the ab plane and 27.9 along c, with a harmonic mean of 19.1."]}, "run_times": {"this_property": ["r²SCAN single point with band energies, 7 runs (16 atoms, 196 k-points): from 10 s (bands at 44 k-points) to 39 s (bands at 320 k-points) on 16 vCPUs, summing to 3.1 min.", "BoltzTraP2, band interpolation and Boltzmann transport, 4 runs (16 atoms): from 2 s (11 bands, 44 irreducible k-points) to 6 s (12 bands, 598 irreducible k-points) on 4 vCPUs (AMD EPYC), summing to 14 s.", "Together these used 51 vCPU-minutes."]}}